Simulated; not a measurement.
{"formula": "VW3P8", "space_group": "Cm", "property": "orbital make-up of the electronic states", "method": {"name": "r²SCAN, with Löwdin's projections of the states", "program": "our DFT code", "known_error": "In our tests on 61 crystals, our DFT code and VASP agreed within 0.05 eV on a centre and 1 point on a share nine times in ten, but another choice of orbitals often changes a share by 10 to 60% of itself, and typically moves a centre by 0.1 eV, or by 0.3 for an early metal's d and 0.7 for a metal's p."}, "notes": ["Our DFT code projects the states on free atoms' orbitals, made orthogonal by Löwdin's method, and our own script averages over energy, so counts and shares are approximate.", "A shell's centre is the mean energy of the middle 80% of its filled states, over all its element's atoms, and its marks are the means around their 10% and 90% points. Its count includes its share of the bonds, so a formally empty shell has one too.", "Energies are from the Fermi level, and states are counted down to −17 eV. A shell may have gaps between its marks, so its centre is a mean and needn't be a level. Weight in a distant band can pull a mark far out, and the centre too.", "Densities of states are of both spins, and are converged to about 5%, except beside narrow peaks and in dips. Those at the Fermi level are averaged over about 0.1 eV, so beside a steep edge they take in its tail.", "The rest of the states lies in shells that aren't named, such as most elements' outer s, or in no orbital, as between the atoms. Most metals' empty p shells aren't projected on, so their neighbours' counts and shares take in part of that weight.", "These states are calculated without spin–orbit coupling, which would split W 5d."], "caution": "The crystal's structure or ground state is in some doubt; see the notes after the results.", "values": {"filled_shells": {"V 3d": {"electrons_per_atom": 4.1, "centre_eV": -2.53, "lower_mark_eV": -6.7, "upper_mark_eV": -0.5}, "W 5d": {"electrons_per_atom": 5.2, "centre_eV": -3.88, "lower_mark_eV": -9.1, "upper_mark_eV": -1.0}, "P 3p": {"electrons_per_atom": 3.4, "centre_eV": -4.8, "lower_mark_eV": -9.5, "upper_mark_eV": -2.1}}, "states_at_the_fermi_level_per_eV_per_atom": 0.25, "mean_states_per_eV_per_atom_in_ranges_from_the_fermi_level": {"−1.5 to 0 eV": 0.24, "−0.3 to 0 eV": 0.25, "0 to 0.3 eV": 0.32, "0 to 1.5 eV": 0.39}, "shares_at_the_fermi_level_percent": {"W 5d": 40, "V 3d": 29, "P 3p": 21, "the rest": 10}, "states_at_the_fermi_level_per_eV_per_atom_of_its_element": {"V 3d": 0.88, "W 5d": 0.4, "P 3p": 0.079}}, "structure": {"cell": {"a": 8.482, "b": 3.175, "c": 12.96, "beta": 95.67}, "sites": [["V", "2a", 0, 0, 0], ["W", "2a", 0.1169, 0, 0.8001], ["W", "2a", 0.5042, 0, 0.503], ["W", "2a", 0.6112, 0, 0.2938], ["P", "2a", 0.1778, 0, 0.1572], ["P", "2a", 0.2082, 0, 0.4481], ["P", "2a", 0.4108, 0, 0.8555], ["P", "2a", 0.4317, 0, 0.1305], ["P", "2a", 0.6852, 0, 0.6644], ["P", "2a", 0.7066, 0, 0.9502], ["P", "2a", 0.9074, 0, 0.3464], ["P", "2a", 0.9363, 0, 0.6377]], "relaxed_in": "r²SCAN", "starting_structure": "a guess, made by putting other elements into another crystal's structure, and relaxing or resizing it with learned potentials"}, "ground_state": {"method": "r²SCAN", "program": "our DFT code", "energy_above_hull_meV_per_atom": 22, "magnetic_order": "ferromagnetic", "kind_of_order_is_decided_in_this_method": false}, "notes_on_the_results": {"notes": ["Within 1.5 eV of the Fermi level the density of states, per eV and atom and averaged over about 0.1 eV, is highest (0.60) at the upper end of that range. Within 1.5 eV of the Fermi level it is lowest (0.10) at −1.00 eV.", "The remaining notes are on the crystal's structure and ground state.", "The magnetic order is undecided, since the lowest states are too close to rank with confidence. DFT often gives a metal weak moments that the real one lacks, so this one's may not be real."]}, "run_times": {"this_property": ["Our DFT code, r²SCAN single point with density of states (12 atoms, 432 k-points, 2,420-point k-mesh for the density of states, spin-polarised): 3.4 min on 16 vCPUs (AMD EPYC)."]}}